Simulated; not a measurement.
{"formula": "Ra3TiO5", "space_group": "I4/mcm", "property": "orbital make-up of the electronic states", "method": {"name": "r²SCAN, with Löwdin's projections of the states", "program": "our DFT code", "known_error": "In our tests on 61 crystals, our DFT code and VASP agreed within 0.05 eV on a centre and 1 point on a share nine times in ten, but another choice of orbitals often changes a share by 10 to 60% of itself, and typically moves a centre by 0.1 eV, or by 0.3 for an early metal's d and 0.7 for a metal's p."}, "notes": ["Our DFT code projects the states on free atoms' orbitals, made orthogonal by Löwdin's method, and our own script averages over energy, so counts and shares are approximate.", "A shell's centre is the mean energy of the middle 80% of its filled states, over all its element's atoms, and its marks are the means around their 10% and 90% points. Its count includes its share of the bonds, so a formally empty shell has one too.", "What a shell has below the lowest energy that is counted, as in the 2s bands of N, O and F, is left out, so its count can be short.", "Energies are from the valence-band top, and states are counted down to −12 eV. A shell may have gaps between its marks, so its centre is a mean and needn't be a level. Weight in a distant band can pull a mark far out, and the centre too.", "The shares of the highest filled and the lowest empty state are means over any states that are degenerate with them. Those within 0.3 eV can differ, since a flatter band nearby can outweigh that state.", "The rest of the states lies in shells that aren't named, such as most elements' outer s, or in no orbital, as between the atoms. Most metals' empty p shells aren't projected on, so their neighbours' counts and shares take in part of that weight.", "The empty d shell of Ra is projected on for the shares, and not for the counts.", "The d shell of Ra is wide enough to take in part of the neighbours' states, so its weight in the filled states can be too high.", "The values leave out spin–orbit coupling.", "The remaining notes are on the crystal's structure and ground state.", "Nearly all the compounds of Ra from which the hull is built are copies of like elements' compounds, so a missing competing phase is likelier than usual.", "In a wide-gap oxide of Ti, V, Nb, Ta, Mo or W, the gap in r²SCAN is typically 0 to 15% below the measured edge of absorption, by our tests."], "values": {"filled_shells": {"Ti 3d": {"electrons_per_atom": 2.2, "centre_eV": -3.37, "lower_mark_eV": -4.1, "upper_mark_eV": -2.8}, "O 2p": {"electrons_per_atom": 5.2, "centre_eV": -2.42, "lower_mark_eV": -3.6, "upper_mark_eV": -0.7}}, "shares_within_0.3_eV_of_the_valence_band_top_percent": {"O 2p": 86, "Ra 6d": 5, "the rest": 9}, "shares_within_0.3_eV_of_the_conduction_band_bottom_percent": {"Ra 6d": 54, "Ti 3d": 32, "O 2p": 7, "the rest": 7}, "shares_of_the_highest_filled_state_percent": {"O 2p": 88, "Ra 6d": 3, "the rest": 9}, "shares_of_the_lowest_empty_state_percent": {"Ra 6d": 58, "Ti 3d": 27, "O 2p": 4, "the rest": 12}}, "structure": {"cell": {"a": 7.548, "c": 12.074}, "sites": [["Ra", "4a", 0, 0, 0.25], ["Ra", "8h", 0.1813, 0.6813, 0], ["Ti", "4b", 0, 0.5, 0.25], ["O", "4c", 0, 0, 0], ["O", "16l", 0.1357, 0.6357, 0.3409]], "relaxed_in": "r²SCAN", "starting_structure": "a guess, made by putting other elements into another crystal's structure, with its cell estimated from like compounds, by learned potentials and a fit to DFT's volumes"}, "ground_state": {"method": "r²SCAN", "program": "our DFT code", "energy_above_hull_meV_per_atom": 0, "magnetic_order": "none"}, "run_times": {"this_property": ["Our DFT code, r²SCAN single point with density of states, 2 runs (18 atoms, 4×4×4 k-mesh, 9×9×9 k-mesh for the density of states): 31 to 47 s each on 16 vCPUs (Intel Xeon).", "Of these, the runs added for the analysis of the shells (methods run: r²SCAN) used 8.3 vCPU-minutes.", "Of these, the runs added for the analysis of the band edges (methods run: r²SCAN) used 13 vCPU-minutes.", "A calculation may also rest on runs that weren't added for it."]}}